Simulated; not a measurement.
{"series": "Wet etching by HF with acetic acid, with 3 further water molecules: Si–OSiH₃, with F or OSiH₃ on the centre", "what_changes": "the number of OSiH₃ groups on the centre", "about": "These values are gathered from the members' own records, and the series may have further members that aren't given here. A pair of members is compared in the methods that have both. The methods disagree on it if two put it in opposite orders, each by more than any stated margin, and it's otherwise too close to tell if one is within that margin. Signs are counted likewise. A percentage is null where the mean size is within the margin. Agreement between methods doesn't show that they're right.", "quantities": [{"quantity": "the free-energy barrier at 25 °C, in kJ/mol, as the largest rise from the separate reactants, their complex or an intermediate", "methods_and_checks": ["Each cluster is a free molecule, whose name gives the bond that breaks after a dash, or as atoms 1 and 2 of its SMILES, and one step's rate isn't a film's etch rate. The functionals' values are def2-TZVPD single points by PySCF 2.15.1, in SMD water unless another continuum is named, on B3LYP-D4's structures, which a learned potential proposed, and with B3LYP-D4's vibrations. Any CCSD(T) is Psi4 1.11's DLPNO, with MP2's correction to the basis limit and ωB97M-V's solvation. The separate reactants are the cluster alone, and the etchant with its waters, each at 1 mol/L but for water, which is pure. Every method's barrier is along the path whose top is the lowest found by ωB97M-V, though it may start from a minimum beside that path, and every method's highest free energy is on that same path, which needn't be the lowest by the other methods. These calculations missed their check against measurements. ωB97M-V's barriers are 13 kJ/mol (17%) off on average for molecules in water, and order 49 of 53 clearly different pairs rightly, but its differences are about as far off as the measured ones are large. Against films' etch rates it's 27 kJ/mol (30%) off for Si, Ge and their compounds, and 44 (54%) too low for metals' oxides. It orders only 24 of 35 clear pairs of films rightly, and wrongly makes nitride faster than silica in dilute HF, and Ge slower than Si in H₂O₂.", "The etchant's parts start together, and the cost of bringing them together from a dilute bath is left out."], "members": [{"member": "SiF₃–OSiH₃", "note": "Associative. Its zero leaves out the coming together of C₂H₄O₂ and HF from a dilute bath, whose free energy is +5 kJ/mol by ωB97M-V at 1 mol/L, from three waters round each.", "ωB97M-V": 28.0, "PBE0-D3(BJ)": 30.9, "r²SCAN-D4": 23.7, "LC-ωPBE-D3(BJ)": 30.2, "ωB97M-V in C-PCM": 38.7}, {"member": "Si(OSiH₃)F₂–OSiH₃", "note": "Associative. Its zero leaves out the coming together of C₂H₄O₂ and HF from a dilute bath, whose free energy is +5 kJ/mol by ωB97M-V at 1 mol/L, from three waters round each.", "ωB97M-V": 36.1, "PBE0-D3(BJ)": 45.0, "r²SCAN-D4": 36.3, "LC-ωPBE-D3(BJ)": 41.3, "ωB97M-V in C-PCM": 56.1}, {"member": "Si(OSiH₃)₂F–OSiH₃", "note": "Associative. Its zero leaves out the coming together of C₂H₄O₂ and HF from a dilute bath, whose free energy is +5 kJ/mol by ωB97M-V at 1 mol/L, from three waters round each.", "ωB97M-V": 44.0, "PBE0-D3(BJ)": 52.3, "r²SCAN-D4": 42.1, "LC-ωPBE-D3(BJ)": 47.8, "ωB97M-V in C-PCM": 58.2}], "agreement": {"margin": 4.0, "all methods": {"on_each_member's_sign": {"agree": 3, "disagree": 0}, "on_each_pair's_order": {"agree": 2, "disagree": 0, "too_close_to_tell": 1}}, "PBE0-D3(BJ) against ωB97M-V": {"on_each_member's_sign": {"agree": 3, "disagree": 0}, "on_each_pair's_order": {"agree": 3, "disagree": 0}, "mean_difference": 6.7, "mean_absolute_difference_as_percent_of_the_mean_size": 18.6, "mean_absolute_difference_in_changes_between_members_as_percent_of_their_mean_size": 37.5}, "r²SCAN-D4 against ωB97M-V": {"on_each_member's_sign": {"agree": 3, "disagree": 0}, "on_each_pair's_order": {"agree": 3, "disagree": 0}, "mean_difference": -2.0, "mean_absolute_difference_as_percent_of_the_mean_size": 5.9, "mean_absolute_difference_in_changes_between_members_as_percent_of_their_mean_size": 28.1}, "LC-ωPBE-D3(BJ) against ωB97M-V": {"on_each_member's_sign": {"agree": 3, "disagree": 0}, "on_each_pair's_order": {"agree": 3, "disagree": 0}, "mean_difference": 3.73, "mean_absolute_difference_as_percent_of_the_mean_size": 10.4, "mean_absolute_difference_in_changes_between_members_as_percent_of_their_mean_size": 18.7}, "ωB97M-V in C-PCM against ωB97M-V": {"on_each_member's_sign": {"agree": 3, "disagree": 0}, "on_each_pair's_order": {"agree": 2, "disagree": 0, "too_close_to_tell": 1}, "mean_difference": 15.0, "mean_absolute_difference_as_percent_of_the_mean_size": 41.5, "mean_absolute_difference_in_changes_between_members_as_percent_of_their_mean_size": 58.1}}}, {"quantity": "the path's highest free energy above the separate reactants at 25 °C, in kJ/mol", "methods_and_checks": ["Each cluster is a free molecule, whose name gives the bond that breaks after a dash, or as atoms 1 and 2 of its SMILES, and one step's rate isn't a film's etch rate. The functionals' values are def2-TZVPD single points by PySCF 2.15.1, in SMD water unless another continuum is named, on B3LYP-D4's structures, which a learned potential proposed, and with B3LYP-D4's vibrations. Any CCSD(T) is Psi4 1.11's DLPNO, with MP2's correction to the basis limit and ωB97M-V's solvation. The separate reactants are the cluster alone, and the etchant with its waters, each at 1 mol/L but for water, which is pure. Every method's barrier is along the path whose top is the lowest found by ωB97M-V, though it may start from a minimum beside that path, and every method's highest free energy is on that same path, which needn't be the lowest by the other methods. These calculations missed their check against measurements. ωB97M-V's barriers are 13 kJ/mol (17%) off on average for molecules in water, and order 49 of 53 clearly different pairs rightly, but its differences are about as far off as the measured ones are large. Against films' etch rates it's 27 kJ/mol (30%) off for Si, Ge and their compounds, and 44 (54%) too low for metals' oxides. It orders only 24 of 35 clear pairs of films rightly, and wrongly makes nitride faster than silica in dilute HF, and Ge slower than Si in H₂O₂.", "The etchant's parts start together, and the cost of bringing them together from a dilute bath is left out."], "members": [{"member": "SiF₃–OSiH₃", "ωB97M-V": 24.9, "PBE0-D3(BJ)": 30.9, "r²SCAN-D4": 21.0, "LC-ωPBE-D3(BJ)": 27.5, "ωB97M-V in C-PCM": 38.7}, {"member": "Si(OSiH₃)F₂–OSiH₃", "ωB97M-V": 36.1, "PBE0-D3(BJ)": 45.0, "r²SCAN-D4": 36.3, "LC-ωPBE-D3(BJ)": 41.3, "ωB97M-V in C-PCM": 56.1}, {"member": "Si(OSiH₃)₂F–OSiH₃", "ωB97M-V": 44.0, "PBE0-D3(BJ)": 52.3, "r²SCAN-D4": 42.1, "LC-ωPBE-D3(BJ)": 47.8, "ωB97M-V in C-PCM": 58.2}], "agreement": {"margin": 4.0, "all methods": {"on_each_member's_sign": {"agree": 3, "disagree": 0}, "on_each_pair's_order": {"agree": 2, "disagree": 0, "too_close_to_tell": 1}}, "PBE0-D3(BJ) against ωB97M-V": {"on_each_member's_sign": {"agree": 3, "disagree": 0}, "on_each_pair's_order": {"agree": 3, "disagree": 0}, "mean_difference": 7.73, "mean_absolute_difference_as_percent_of_the_mean_size": 22.1, "mean_absolute_difference_in_changes_between_members_as_percent_of_their_mean_size": 15.2}, "r²SCAN-D4 against ωB97M-V": {"on_each_member's_sign": {"agree": 3, "disagree": 0}, "on_each_pair's_order": {"agree": 3, "disagree": 0}, "mean_difference": -1.87, "mean_absolute_difference_as_percent_of_the_mean_size": 5.7, "mean_absolute_difference_in_changes_between_members_as_percent_of_their_mean_size": 21.5}, "LC-ωPBE-D3(BJ) against ωB97M-V": {"on_each_member's_sign": {"agree": 3, "disagree": 0}, "on_each_pair's_order": {"agree": 3, "disagree": 0}, "mean_difference": 3.87, "mean_absolute_difference_as_percent_of_the_mean_size": 11.0, "mean_absolute_difference_in_changes_between_members_as_percent_of_their_mean_size": 13.6}, "ωB97M-V in C-PCM against ωB97M-V": {"on_each_member's_sign": {"agree": 3, "disagree": 0}, "on_each_pair's_order": {"agree": 2, "disagree": 0, "too_close_to_tell": 1}, "mean_difference": 16.0, "mean_absolute_difference_as_percent_of_the_mean_size": 45.7, "mean_absolute_difference_in_changes_between_members_as_percent_of_their_mean_size": 32.5}}}]}